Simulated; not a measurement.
{"series": "Wet etching by water, helped by NH₃, with 3 further water molecules: Si–OSiH₃, with OH or CH₃ on the centre", "what_changes": "the number of CH₃ groups on the centre", "about": "These values are gathered from the members' own records, and the series may have further members that aren't given here. A pair of members is compared in the methods that have both. The methods disagree on it if two put it in opposite orders, each by more than any stated margin, and it's otherwise too close to tell if one is within that margin. Signs are counted likewise. A percentage is null where the mean size is within the margin. Agreement between methods doesn't show that they're right.", "quantities": [{"quantity": "the free-energy barrier at 25 °C, in kJ/mol, as the largest rise from the separate reactants, their complex or an intermediate", "methods_and_checks": ["Each cluster is a free molecule, whose name gives the bond that breaks after a dash, or as atoms 1 and 2 of its SMILES, and one step's rate isn't a film's etch rate. The functionals' values are def2-TZVPD single points by PySCF 2.15.1, in SMD water unless another continuum is named, on B3LYP-D4's structures, which a learned potential proposed, and with B3LYP-D4's vibrations. Any CCSD(T) is Psi4 1.11's DLPNO, with MP2's correction to the basis limit and ωB97M-V's solvation. The separate reactants are the cluster alone, and the etchant with its waters, each at 1 mol/L but for water, which is pure. Every method's barrier is along the path whose top is the lowest found by ωB97M-V, though it may start from a minimum beside that path, and every method's highest free energy is on that same path, which needn't be the lowest by the other methods. These calculations missed their check against measurements. ωB97M-V's barriers are 13 kJ/mol (17%) off on average for molecules in water, and order 49 of 53 clearly different pairs rightly, but its differences are about as far off as the measured ones are large. Against films' etch rates it's 27 kJ/mol (30%) off for Si, Ge and their compounds, and 44 (54%) too low for metals' oxides. It orders only 24 of 35 clear pairs of films rightly, and wrongly makes nitride faster than silica in dilute HF, and Ge slower than Si in H₂O₂.", "Water's own path also runs in such a bath, so a barrier above water's doesn't mean that this etchant slows the step."], "members": [{"member": "Si(OH)₃–OSiH₃", "note": "Associative.", "ωB97M-V": 62.6, "PBE0-D3(BJ)": 59.0, "r²SCAN-D4": 53.2, "LC-ωPBE-D3(BJ)": 64.7, "ωB97M-V in C-PCM": 68.3}, {"member": "Si(CH₃)(OH)₂–OSiH₃", "note": "Associative.", "ωB97M-V": 69.8, "PBE0-D3(BJ)": 67.1, "r²SCAN-D4": 62.7, "LC-ωPBE-D3(BJ)": 70.5, "ωB97M-V in C-PCM": 73.0}, {"member": "Si(CH₃)₂(OH)–OSiH₃", "note": "Associative.", "ωB97M-V": 83.8, "PBE0-D3(BJ)": 80.7, "r²SCAN-D4": 75.8, "LC-ωPBE-D3(BJ)": 84.2, "ωB97M-V in C-PCM": 85.8}, {"member": "Si(CH₃)₃–OSiH₃", "note": "Direct.", "ωB97M-V": 93.4, "PBE0-D3(BJ)": 96.6, "r²SCAN-D4": 88.1, "LC-ωPBE-D3(BJ)": 93.9, "ωB97M-V in C-PCM": 102.6}], "agreement": {"margin": 4.0, "all methods": {"on_each_member's_sign": {"agree": 4, "disagree": 0}, "on_each_pair's_order": {"agree": 6, "disagree": 0}}, "PBE0-D3(BJ) against ωB97M-V": {"on_each_member's_sign": {"agree": 4, "disagree": 0}, "on_each_pair's_order": {"agree": 6, "disagree": 0}, "mean_difference": -1.55, "mean_absolute_difference_as_percent_of_the_mean_size": 4.1, "mean_absolute_difference_in_changes_between_members_as_percent_of_their_mean_size": 19.5}, "r²SCAN-D4 against ωB97M-V": {"on_each_member's_sign": {"agree": 4, "disagree": 0}, "on_each_pair's_order": {"agree": 6, "disagree": 0}, "mean_difference": -7.45, "mean_absolute_difference_as_percent_of_the_mean_size": 9.6, "mean_absolute_difference_in_changes_between_members_as_percent_of_their_mean_size": 12.4}, "LC-ωPBE-D3(BJ) against ωB97M-V": {"on_each_member's_sign": {"agree": 4, "disagree": 0}, "on_each_pair's_order": {"agree": 6, "disagree": 0}, "mean_difference": 0.925, "mean_absolute_difference_as_percent_of_the_mean_size": 1.2, "mean_absolute_difference_in_changes_between_members_as_percent_of_their_mean_size": 5.0}, "ωB97M-V in C-PCM against ωB97M-V": {"on_each_member's_sign": {"agree": 4, "disagree": 0}, "on_each_pair's_order": {"agree": 6, "disagree": 0}, "mean_difference": 5.02, "mean_absolute_difference_as_percent_of_the_mean_size": 6.5, "mean_absolute_difference_in_changes_between_members_as_percent_of_their_mean_size": 22.7}}}, {"quantity": "the path's highest free energy above the separate reactants at 25 °C, in kJ/mol", "methods_and_checks": ["Each cluster is a free molecule, whose name gives the bond that breaks after a dash, or as atoms 1 and 2 of its SMILES, and one step's rate isn't a film's etch rate. The functionals' values are def2-TZVPD single points by PySCF 2.15.1, in SMD water unless another continuum is named, on B3LYP-D4's structures, which a learned potential proposed, and with B3LYP-D4's vibrations. Any CCSD(T) is Psi4 1.11's DLPNO, with MP2's correction to the basis limit and ωB97M-V's solvation. The separate reactants are the cluster alone, and the etchant with its waters, each at 1 mol/L but for water, which is pure. Every method's barrier is along the path whose top is the lowest found by ωB97M-V, though it may start from a minimum beside that path, and every method's highest free energy is on that same path, which needn't be the lowest by the other methods. These calculations missed their check against measurements. ωB97M-V's barriers are 13 kJ/mol (17%) off on average for molecules in water, and order 49 of 53 clearly different pairs rightly, but its differences are about as far off as the measured ones are large. Against films' etch rates it's 27 kJ/mol (30%) off for Si, Ge and their compounds, and 44 (54%) too low for metals' oxides. It orders only 24 of 35 clear pairs of films rightly, and wrongly makes nitride faster than silica in dilute HF, and Ge slower than Si in H₂O₂.", "Water's own path also runs in such a bath, so a barrier above water's doesn't mean that this etchant slows the step."], "members": [{"member": "Si(OH)₃–OSiH₃", "ωB97M-V": 62.6, "PBE0-D3(BJ)": 59.0, "r²SCAN-D4": 53.2, "LC-ωPBE-D3(BJ)": 64.7, "ωB97M-V in C-PCM": 68.3}, {"member": "Si(CH₃)(OH)₂–OSiH₃", "ωB97M-V": 69.8, "PBE0-D3(BJ)": 67.1, "r²SCAN-D4": 62.7, "LC-ωPBE-D3(BJ)": 70.5, "ωB97M-V in C-PCM": 73.0}, {"member": "Si(CH₃)₂(OH)–OSiH₃", "ωB97M-V": 83.8, "PBE0-D3(BJ)": 80.7, "r²SCAN-D4": 75.8, "LC-ωPBE-D3(BJ)": 84.2, "ωB97M-V in C-PCM": 85.8}, {"member": "Si(CH₃)₃–OSiH₃", "ωB97M-V": 93.4, "PBE0-D3(BJ)": 96.6, "r²SCAN-D4": 88.1, "LC-ωPBE-D3(BJ)": 93.9, "ωB97M-V in C-PCM": 102.6}], "agreement": {"margin": 4.0, "all methods": {"on_each_member's_sign": {"agree": 4, "disagree": 0}, "on_each_pair's_order": {"agree": 6, "disagree": 0}}, "PBE0-D3(BJ) against ωB97M-V": {"on_each_member's_sign": {"agree": 4, "disagree": 0}, "on_each_pair's_order": {"agree": 6, "disagree": 0}, "mean_difference": -1.55, "mean_absolute_difference_as_percent_of_the_mean_size": 4.1, "mean_absolute_difference_in_changes_between_members_as_percent_of_their_mean_size": 19.5}, "r²SCAN-D4 against ωB97M-V": {"on_each_member's_sign": {"agree": 4, "disagree": 0}, "on_each_pair's_order": {"agree": 6, "disagree": 0}, "mean_difference": -7.45, "mean_absolute_difference_as_percent_of_the_mean_size": 9.6, "mean_absolute_difference_in_changes_between_members_as_percent_of_their_mean_size": 12.4}, "LC-ωPBE-D3(BJ) against ωB97M-V": {"on_each_member's_sign": {"agree": 4, "disagree": 0}, "on_each_pair's_order": {"agree": 6, "disagree": 0}, "mean_difference": 0.925, "mean_absolute_difference_as_percent_of_the_mean_size": 1.2, "mean_absolute_difference_in_changes_between_members_as_percent_of_their_mean_size": 5.0}, "ωB97M-V in C-PCM against ωB97M-V": {"on_each_member's_sign": {"agree": 4, "disagree": 0}, "on_each_pair's_order": {"agree": 6, "disagree": 0}, "mean_difference": 5.02, "mean_absolute_difference_as_percent_of_the_mean_size": 6.5, "mean_absolute_difference_in_changes_between_members_as_percent_of_their_mean_size": 22.7}}}]}